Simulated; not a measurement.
{"series": "Adsorption of the compounds MCl3 on bare α-Al₂O₃(0001), beyond DFT", "what_changes": "the central atom M", "about": "These values are gathered from the members' own records, and the series may have further members that aren't given here. A pair of members is compared in the methods that have both. The methods disagree on it if two put it in opposite orders, each by more than any stated margin, and it's otherwise too close to tell if one is within that margin. Signs are counted likewise. A percentage is null where the mean size is within the margin. Agreement between methods doesn't show that they're right.", "quantities": [{"quantity": "adsorption energy, in eV", "methods_and_checks": ["Plane-wave PAW DFT, with one adsorbate in a periodic slab's cell. A learned potential proposed the poses, r²SCAN+rVV10 relaxed the best, and the other functionals took its lowest structure, which they relaxed again on metals and left as it was elsewhere, so another form may be lower in them. Each value is for the lowest structure found in which the adsorbate stays whole, counted from the clean slab and the free adsorbate, and is negative for binding. A member that reacted in every start, or in effect in its lowest structure, is missing. Reactions weren't searched for and no barrier was calculated, so a member with no remark on a lower product may be only metastable too. Members can also differ in their cell, as each one's coverage shows, and unlike surfaces in their slab's thickness and in how fully they're ended. The methods beyond DFT are single points on r²SCAN+rVV10's structures. The RPA takes the whole slab and PBEsol's orbitals, and rSE adds renormalised single excitations. A CCSD(T)-corrected value is RPA+rSE's on the slab, or failing that r²SCAN+rVV10's, plus CCSD(T)'s difference from it on a capped cluster."], "members": [{"member": "BCl3", "note": "0.7 per nm²; B bonded to the surface's O at 1.39 Å, with 1 Al–O bond of the slab opened; the search also met a lower product of a reaction, at -2.92 eV in r²SCAN+rVV10; in r²SCAN+rVV10 its class is unchecked against measurements; in RPA+rSE its class is unchecked against measurements", "RPA+rSE": -1.89, "RPA": -1.74, "r²SCAN+rVV10": -2.08, "rev-vdW-DF2": -1.94, "RPBE-D3": -1.8, "HSE06-D3": -2.13, "ωB97M-V": -2.09}, {"member": "AlCl3", "note": "0.7 per nm²; Al bonded to the surface's O at 1.88 Å; counted from the monomer, though its vapour can be largely dimers; in r²SCAN+rVV10 its class is unchecked against measurements; in RPA+rSE its class is unchecked against measurements", "RPA+rSE": -5.44, "RPA": -5.31, "r²SCAN+rVV10": -5.7, "rev-vdW-DF2": -5.29, "RPBE-D3": -5.08, "HSE06-D3": -5.88, "ωB97M-V": -5.67}], "agreement": {"margin": 0.05, "all methods": {"on_each_member's_sign": {"agree": 2, "disagree": 0}, "on_each_pair's_order": {"agree": 1, "disagree": 0}}, "RPA against RPA+rSE": {"on_each_member's_sign": {"agree": 2, "disagree": 0}, "on_each_pair's_order": {"agree": 1, "disagree": 0}, "mean_difference": 0.14, "mean_absolute_difference_as_percent_of_the_mean_size": 3.8, "mean_absolute_difference_in_changes_between_members_as_percent_of_their_mean_size": 0.6}, "r²SCAN+rVV10 against RPA+rSE": {"on_each_member's_sign": {"agree": 2, "disagree": 0}, "on_each_pair's_order": {"agree": 1, "disagree": 0}, "mean_difference": -0.225, "mean_absolute_difference_as_percent_of_the_mean_size": 6.1, "mean_absolute_difference_in_changes_between_members_as_percent_of_their_mean_size": 2.0}, "rev-vdW-DF2 against RPA+rSE": {"on_each_member's_sign": {"agree": 2, "disagree": 0}, "on_each_pair's_order": {"agree": 1, "disagree": 0}, "mean_difference": 0.05, "mean_absolute_difference_as_percent_of_the_mean_size": 2.7, "mean_absolute_difference_in_changes_between_members_as_percent_of_their_mean_size": 5.6}, "RPBE-D3 against RPA+rSE": {"on_each_member's_sign": {"agree": 2, "disagree": 0}, "on_each_pair's_order": {"agree": 1, "disagree": 0}, "mean_difference": 0.225, "mean_absolute_difference_as_percent_of_the_mean_size": 6.1, "mean_absolute_difference_in_changes_between_members_as_percent_of_their_mean_size": 7.6}, "HSE06-D3 against RPA+rSE": {"on_each_member's_sign": {"agree": 2, "disagree": 0}, "on_each_pair's_order": {"agree": 1, "disagree": 0}, "mean_difference": -0.34, "mean_absolute_difference_as_percent_of_the_mean_size": 9.3, "mean_absolute_difference_in_changes_between_members_as_percent_of_their_mean_size": 5.6}, "ωB97M-V against RPA+rSE": {"on_each_member's_sign": {"agree": 2, "disagree": 0}, "on_each_pair's_order": {"agree": 1, "disagree": 0}, "mean_difference": -0.215, "mean_absolute_difference_as_percent_of_the_mean_size": 5.9, "mean_absolute_difference_in_changes_between_members_as_percent_of_their_mean_size": 0.8}}}]}